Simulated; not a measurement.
{"title": "Ni dissolved in Ti₂AlC", "series": ["Guests in Ti₂AlC, between the sites", "Guests in Ti₂AlC, on the Al site", "Guests in Ti₂AlC, on the C site", "Guests in Ti₂AlC, on the Ti site", "Ni in conducting carbides, between the sites", "Ni in conducting carbides, on a metal's site", "Ni in conducting carbides, on a non-metal's site"], "method": "Plane-wave PAW DFT in our DFT code, in a neutral periodic cell of the ideal crystal, of fixed size, at 0 K, with no zero-point energy or spin–orbit coupling. The learned potential PET-OMat-S 1.0 proposed starting structures, and gives none of the values. r²SCAN relaxed them with quicker settings: a 2×2×2 k-mesh, a smearing of 0.2 eV, coarser grids, larger cores for a host's late metals, and plane waves that fade out around 390 eV. r²SCAN's energies are single points at those structures, on a 6×6×5 mesh (interpolated from a coarser one) with that cutoff at 510 eV and a search for lower electronic and magnetic states, and are extrapolated from a smearing of 0.1 eV to none. PBEsol, RPBE and optB86b-vdW gave single points on the coarse mesh, with spin only where r²SCAN has moments and with those structures stretched to each one's own lattice, and take r²SCAN's correction for the mesh.", "definitions": "A solution energy is that of putting one guest atom in the crystal, and is positive where that costs energy. The guest comes from face-centred cubic Ni, whose atoms' moments, in μB, are 0.7 in r²SCAN, 0.6 in PBEsol, 0.7 in RPBE and 0.6 in optB86b-vdW. A removed host atom joins its own pure element (hexagonal close-packed Ti; face-centred cubic Al; diamond), so energies for different sites aren't for one equilibrium. A relaxation volume is by how much the defect would swell the crystal at a fixed shape (which the bulk modulus also assumes), from the cell's pressure. The strain energy is roughly what that swelling would take off the solution energy, and hasn't been taken off.", "known_errors": "These solution energies haven't been checked against measurements. In tests, a final mesh 1.6 times as dense moved 9 solution energies by 0.03 eV on average (0.9% of their size, and 0.06 eV at most). Cells of twice the size moved 15 solution energies by 0.05 eV on average (1.4% of their size, and 0.19 eV at most). VASP in our DFT code's place moved 9 solution energies by 0.01 eV on average (0.3% of their size, and 0.03 eV at most).", "host": {"name": "Ti₂AlC", "structure": "layered MAX phase", "space_group": "P6_3/mmc (194)", "r²SCAN lattice constants, Å": [3.055, 3.055, 13.717], "r²SCAN bulk modulus, GPa": 147, "supercell": "128 sites, at least 12.22 Å from their images", "formation energy, eV per atom": {"r²SCAN": -0.83, "PBEsol": -0.77, "RPBE": -0.74, "optB86b-vdW": -0.77}, "r²SCAN mean Bader charges, e": {"Ti": 1.45, "Al": -0.82, "C": -2.07}}, "sites": {"on the Ti site": {"solution energy, eV": {"against pure Ti": {"r²SCAN": 2.68, "PBEsol": 2.46, "RPBE": 2.39, "optB86b-vdW": 2.45}}, "agreement": "r²SCAN, PBEsol, RPBE and optB86b-vdW put it from 2.39 to 2.68 eV, a spread of 11% of r²SCAN's value.", "in r²SCAN": {"guest's nearest atoms' distances, Å": {"C": [2.08, 2.08, 2.08]}, "guest's Bader charge, e": 0.01, "guest's Bader volume, Å³": 13.7, "guest's moment, μB": 0.0, "relaxation volume, Å³": -6.5, "those distances in the perfect crystal, Å": {"C": [2.1, 2.1, 2.1]}, "guest's distance from the site, Å": 0.05, "largest move of a host atom, Å": 0.06, "strain energy of the fixed cell, eV": 0.01, "atoms around the guest (x y z from it, Å)": "C 1.53 -0.88 1.10; C -1.53 -0.88 1.10; C 0.00 1.76 1.10; Ti 1.51 0.87 2.23; Ti -1.51 0.87 2.23; Ti 0.00 -1.74 2.23; Al -1.48 0.85 -2.31; Al 1.48 0.85 -2.31; Al 0.00 -1.72 -2.32; Ti 1.52 2.63 -0.06; Ti -1.52 2.63 -0.06; Ti 3.04 0.00 -0.06; Ti 1.52 -2.63 -0.06; Ti -1.52 -2.63 -0.06; Ti -3.04 0.00 -0.06"}}, "on the Al site": {"solution energy, eV": {"against pure Al": {"r²SCAN": 1.62, "PBEsol": 1.54, "RPBE": 1.35, "optB86b-vdW": 1.47}}, "agreement": "r²SCAN, PBEsol, RPBE and optB86b-vdW put it from 1.35 to 1.62 eV, a spread of 17% of r²SCAN's value.", "in r²SCAN": {"guest's nearest atoms' distances, Å": {"Ti": [2.85, 2.86, 2.86, 2.86, 2.86, 2.86], "Al": [2.95, 2.95, 2.95, 2.96, 2.96, 2.97]}, "guest's Bader charge, e": -1.27, "guest's Bader volume, Å³": 21.2, "guest's moment, μB": 0.0, "relaxation volume, Å³": -4.1, "those distances in the perfect crystal, Å": {"Ti": [2.89, 2.89, 2.89, 2.89, 2.89, 2.89], "Al": [3.05, 3.05, 3.05, 3.05, 3.05, 3.05]}, "guest's distance from the site, Å": 0.01, "largest move of a host atom, Å": 0.11, "strain energy of the fixed cell, eV": 0.0, "atoms around the guest (x y z from it, Å)": "Ti 0.00 1.73 -2.27; Ti 0.00 1.73 2.27; Ti -1.50 -0.87 -2.27; Ti -1.50 -0.87 2.27; Ti 1.51 -0.87 -2.27; Ti 1.51 -0.87 2.27; Al -2.95 0.02 0.00; Al -1.49 2.54 0.00; Al 1.50 2.54 0.00; Al -1.45 -2.58 0.00; Al 2.96 0.02 0.00; Al 1.46 -2.58 0.00"}}, "on the C site": {"solution energy, eV": {"against pure C": {"r²SCAN": 3.33, "PBEsol": 3.11, "RPBE": 2.94, "optB86b-vdW": 3.13}}, "agreement": "r²SCAN, PBEsol, RPBE and optB86b-vdW put it from 2.94 to 3.33 eV, a spread of 12% of r²SCAN's value.", "in r²SCAN": {"guest's nearest atoms' distances, Å": {"Al": [2.21, 2.22, 2.22], "Ti": [2.67, 2.67, 2.67]}, "guest's moment, μB": 0.0, "relaxation volume, Å³": 4.0, "those distances in the perfect crystal, Å": {"Ti": [2.1, 2.1, 2.1, 2.1, 2.1, 2.1]}, "guest's distance from the site, Å": 3.21, "largest move of a host atom, Å": 0.44, "strain energy of the fixed cell, eV": 0.0, "atoms around the guest (x y z from it, Å)": "Al 0.00 -2.20 0.26; Al -1.90 1.12 0.26; Al 1.90 1.12 0.26; Ti -1.55 -0.89 -1.98; Ti 1.55 -0.89 -1.98; Ti 0.00 1.80 -1.98; Ti -1.52 -0.87 2.45; Ti 1.52 -0.87 2.45; Ti 0.00 1.76 2.45"}}, "added, as an interstitial": {"solution energy, eV": {"r²SCAN": -0.03, "PBEsol": 0.0, "RPBE": 0.0, "optB86b-vdW": -0.05}, "agreement": "r²SCAN, PBEsol, RPBE and optB86b-vdW put it from -0.05 to 0.00 eV.", "in r²SCAN": {"form": "The guest lies off the sites, 1.75 Å from the nearest.", "guest's nearest atoms' distances, Å": {"Al": [2.2, 2.21, 2.21], "Ti": [2.83, 2.83, 2.83, 2.83, 2.84, 2.84]}, "guest's Bader charge, e": -2.73, "guest's Bader volume, Å³": 24.0, "guest's moment, μB": 0.0, "relaxation volume, Å³": 6.7, "atoms around the guest (x y z from it, Å)": "Al 0.00 -2.20 0.00; Al 1.90 1.12 0.00; Al -1.90 1.13 0.00; Ti 1.51 -0.87 2.23; Ti -1.52 -0.87 2.23; Ti -1.51 -0.87 -2.23; Ti 1.52 -0.87 -2.23; Ti 0.00 1.76 2.23; Ti 0.00 1.76 -2.23; C 0.00 0.01 3.41; C 0.00 0.01 -3.41", "strain energy of the fixed cell, eV": 0.01}}}, "run_times": ["r²SCAN relaxation of the perfect supercell, in our DFT code (128 atoms): 74 s on 16 vCPUs (AMD EPYC).", "r²SCAN single points at the full cutoff, on the fine mesh with a search for lower electronic states, and on the coarse mesh, in our DFT code, 7 runs (128 to 129 atoms): 413 to 918 s each on 32 vCPUs (AMD EPYC, Intel Xeon).", "single points in PBEsol, RPBE, optB86b-vdW, in our DFT code, 5 runs (128 to 129 atoms): 199 to 1,177 s each on 8 vCPUs (AMD EPYC, Intel Xeon).", "relaxations of a reference crystal or molecule in each functional, in our DFT code, 10 runs (1 to 8 atoms): 5 to 60 s each on 8 vCPUs (AMD EPYC, Intel Xeon).", "a search for single sites' forms with the learned potential PET-OMat-S 1.0, which only proposes structures, 3 runs (128 atoms): 64 to 89 s each on 4 vCPUs (AMD EPYC).", "r²SCAN relaxations of one site, in our DFT code, 3 runs (128 atoms): 238 to 516 s each on 8 vCPUs (AMD EPYC, Intel Xeon).", "a search for forms and paths with the learned potential PET-OMat-S 1.0, which only proposes structures (129 atoms): 704 s on 8 vCPUs (Intel Xeon).", "a stretch of the search for the lowest path, which is many r²SCAN relaxations and elastic bands, in our DFT code, 2 runs (129 atoms): 101 to 2,928 s each on 16 vCPUs (AMD EPYC).", "single points in HSE06, in our DFT code (129 atoms): 56 s on one H200."]}